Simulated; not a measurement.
{"formula": "Mn2Pd3Au6", "space_group": "C2/m", "property": "magnetic ground state among collinear orders", "method": {"name": "r²SCAN", "program": "dft", "known_error": "On metals of V to Ni other than oxides and halides in our tests, it told rightly whether a magnet has a net moment or is an antiferromagnet in 82 of 96, made strong magnets' net moments 14% too large on average, and gave moments to 13 of 22 that have no magnetic order. Its competing phases and elements may have used any of our builds. Put on one zero, their energies agreed within 0.13 meV per atom in nine of ten, but about one magnetic run in fifty ended in another state."}, "notes": ["The moments are spins alone, and a site's is that within a sphere whose radius is about 0.4 of its atom's shortest bond.", "A label such as Pd1 counts that element's sites, in the structure's order.", "The values with spin–orbit coupling rest on a further run, with no atom moved and the spins started along c. All the others leave it out.", "Plain r²SCAN's moments in the antiferromagnetic metals that we tested were about right where the measured ones are large, but 1 to 2 μB too high where those are about 2 μB or less. Plain r²SCAN also gives moments, small or large, to many metals that have no magnetic order."], "caution": "Some of these results are doubtful; see the notes after them.", "values": {"magnetic_order": "antiferromagnetic", "kind_of_order_is_decided_in_this_method": true, "net_moment_μB_per_formula_unit": 0.0, "site_moments_μB": {"Mn": [4.3, -4.3], "Pd1": [0.06, -0.06], "Pd2": [0.08, -0.08], "Au1": [0.06, -0.06]}, "with_spin_orbit": {"sizes_of_spin_moments_μB": {"Mn": 4.29}}, "without_it_on_the_same_k_points": {"sizes_of_spin_moments_μB": {"Mn": 4.3}}, "list_of_orders": [{"order": "the ground state's order (spins opposed in none of the Mn–Mn pairs at 4.00 Å, all at 4.88 Å, all at 4.95 Å and none at 5.75 Å)", "energy_meV_per_magnetic_atom": -5.5}, {"order": "spins opposed in none of the Mn–Mn pairs at 4.00 Å, none at 4.88 Å, all at 4.95 Å and none at 5.75 Å", "energy_meV_per_magnetic_atom": -3.2}, {"order": "parallel spins", "energy_meV_per_magnetic_atom": 0}, {"order": "spins opposed in none of the Mn–Mn pairs at 4.00 Å, none at 4.88 Å, none at 4.95 Å and all at 5.75 Å", "energy_meV_per_magnetic_atom": 1.6}, {"order": "spins opposed in all of the Mn–Mn pairs at 4.00 Å, half at 4.88 Å, half at 4.95 Å and all at 5.75 Å", "energy_meV_per_magnetic_atom": 37}]}, "structure": {"cell": {"a": 9.024, "b": 4.007, "c": 10.288, "beta": 105.2}, "sites": [["Mn", "4i", 0.1815, 0, 0.2751], ["Pd", "2a", 0, 0, 0], ["Pd", "4i", 0.0923, 0, 0.6382], ["Au", "4i", 0.2746, 0, 0.9045], ["Au", "4i", 0.3635, 0, 0.5442], ["Au", "4i", 0.4552, 0, 0.1836]], "relaxed_in": "r²SCAN", "starting_structure": "a guess, made by putting other elements into another crystal's structure, and relaxing or resizing it with learned potentials"}, "ground_state": {"method": "r²SCAN", "program": "dft", "energy_above_hull_meV_per_atom": 12}, "notes_on_the_results": {"notes": ["By their coarse meshes of k-points, the list's energies can be several meV off.", "Spins are parallel out to 4.01 Å, and opposed in all of the Mn–Mn pairs at 4.89 Å and in all at 4.94 Å. The spins form alternating (101) layers, 2.9 Å apart.", "This is the lowest state found from 12 collinear starts. The list's distances and energies, per Mn, are from rougher runs with fewer k-points, on the structure relaxed from parallel spins. With the two compared states relaxed and with the full k-points, this state lies 7.6 meV per Mn below parallel spins. The list leaves out further states, from +7.5 up."]}}